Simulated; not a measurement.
{"formula": "Rb2Po", "space_group": "Fm-3m", "property": "band gap", "method": {"name": "HSE06, without phonons or spin–orbit coupling, but for the values that name the coupling", "program": "dft", "known_error": "We have no test against measurement on compounds of Po or At, and in our tests on 56 of Tl, Pb or Bi, HSE06 without spin–orbit coupling missed the measured gap by 0.5 eV on average, and was usually too wide."}, "notes": ["The change that spin–orbit coupling makes to the gap is from HSE06 made self-consistent with it.", "In our tests on 16 gaps under 4 eV, HSE06 with the coupling was 0.2 eV narrower than measured on average, and it can be 1 eV narrower in an ionic crystal.", "The remaining notes are on the crystal's structure and ground state.", "Nearly all the compounds of Po from which the hull is built are copies of like elements' compounds, so a missing competing phase is likelier than usual."], "caution": "The crystal's structure or ground state is in some doubt; see the notes after the results.", "structure": {"cell": {"a": 8.652}, "sites": [["Rb", "8c", 0.25, 0.25, 0.25], ["Po", "4a", 0, 0, 0]], "relaxed_in": "r²SCAN+rVV10", "starting_structure": "a guess, made by putting other elements into another crystal's structure, with its cell estimated from like compounds, by learned potentials and a fit to DFT's volumes"}, "values": {"band_gap_eV": 2.18, "gap_type": "indirect", "valence_top_at": "X", "conduction_bottom_at": "Γ", "least_direct_gap_eV": 2.37, "least_direct_gap_at": "Γ", "band_gap_with_spin_orbit_eV": 1.57, "least_direct_gap_with_spin_orbit_eV": 1.76}, "ground_state": {"method": "r²SCAN+rVV10", "program": "dft", "energy_above_hull_meV_per_atom": 9, "band_gap_eV": 1.78, "band_gap_with_spin_orbit_eV": 1.25, "magnetic_order": "none"}, "notes_on_the_results": {"notes": ["The remaining notes are on the crystal's structure and ground state.", "The crystal lies 9 meV per atom above another structure of this formula, one built by analogy with a form of Rb₂Te, in space group Pnma."]}, "run_times": {"this_property": ["HSE06 single point (3 atoms, 4×4×4 k-mesh): 6 s on 16 vCPUs (AMD EPYC).", "HSE06 single point with band energies (3 atoms, 3×3×3 k-mesh, bands at 1 k-point): 8 s on 16 vCPUs (AMD EPYC).", "HSE06+SOC single point with band energies (3 atoms, 3×3×3 k-mesh, bands at 1 k-point): 27 s on 16 vCPUs (AMD EPYC).", "Together these used 11 vCPU-minutes."]}}